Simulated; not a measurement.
{"what": "One Ar atom of 75 eV hits Si(100)-(2×1), with one Cl on each dimer atom, along the normal, as an ion from a plasma would", "aimed_at": "point 1 of an evenly scattered sequence", "series": "Other records change one of the energy, the projectile, the angle, the aim and the surface.", "method": "Born–Oppenheimer dynamics on r²SCAN forces from plane-wave PAW DFT in VASP, at a cutoff of 400 eV, with the PAW files Si_GW, H_GW, Cl_h and Ar_GW, the Γ point, Gaussian smearing of 0.08 eV and no dipole correction. Our script moved the atoms by velocity Verlet, with a varying time step. The slab was relaxed in r²SCAN, to forces of 0.03 eV/Å, and starts at rest, with no thermal or zero-point motion. The Ar arrives as a neutral atom with 75 eV far from the surface, and stands for an ion that has been neutralised on its way in. The atoms at the slab's back are on weak springs, with friction and a mass of at least 16 daltons, so that they take up the shock as a deep solid would. Atoms over 6.1 Å to the side of the first contact have a weaker friction, which takes up what would have spread sideways, unless the projectile has touched them or they're off their sites. Spin-polarised states are tried as atoms come loose. They're also tried every 70 steps while a bond is broken. If a trial's state is lower, and the atom or group that gains the moment is loose, that gets the difference back as motion, having been pulled back by too high a state. Otherwise the difference is lost. Whatever comes clear of the slab is taken out of the cell, and its energy is corrected for the rest of its way by calculating it and the slab apart. The run ends 60 fs after the last atom had 1 eV or was on its way out, or at a limit of time or steps. It goes on for up to 510 fs after the hardest collision while a halogen, or a projectile heavier than He, is driven in and most of the energy is potential, since it may then rebound. If a bond has changed, an atom other than H is over 2 Å from its place, or the slab has gained or lost an atom, it's then relaxed with its back held, which is a sudden quench.", "surface": "The slab was cut from the bulk crystal, with 7 atomic layers and an H-capped back. The lowest 2 layers and their H are held. For this impact it was repeated sideways, to 2 times the area and thickened by 2.7 Å of its crystal. The cell is Si₁₄₄Cl₁₆H₃₂, over 236 Å², and 13.6 Å thick. Here only 64 atoms count as its back, and the rest are free.", "known_errors": "This is one trajectory, and no yield or mean. The first collision changes smoothly with the aim and the energy, but what leaves and what damage stays can change wholly with a shift of a few tenths of an Å, as a real surface's vibrations would bring. The surface is undamaged, where one under a plasma is soon disordered. The electrons stay in their ground state, so an ion's neutralisation energy and any heating of the electrons are left out. Along the part of its path that lies no more than 1 Å outside the slab, Lindhard and Scharff's formula puts the projectile's loss to them at 3.1 eV (4% of its energy), which is only a rough guide for so slow an atom. The usual cells' sizes and frictions were tested with the learned potential NEP89 and a ZBL repulsion, on 780 impacts of Ar at 25 to 75 eV on 13 surfaces, against cells of about 800 to 1,500 atoms, which for the amorphous ones were wider but no deeper. The projectile's fate was the same in 97%, and the energy that it kept differed by a mean 0.4% of the impact's. Where either cell lost an atom off its top, both lost as many in about 70%. The counts of broken bonds differed by 28% of their mean. This sort of impact hasn't been checked against measurements.", "depths": "Depths count down from the host's top, which is the highest atom of its own elements in the slab at rest, outside any loose molecule, and are negative above that. Bonds are judged by distance.", "first_atoms_near_the_line_of_flight_in_r²SCAN": [{"atom": "Si", "depth_Å": 1.21, "off_the_line_by_Å": 1.91, "bonded_to": "4 Si", "its_shortest_bond_Å": 2.35}, {"atom": "Si", "depth_Å": 2.45, "off_the_line_by_Å": 0.14, "bonded_to": "4 Si", "its_shortest_bond_Å": 2.37}, {"atom": "Si", "depth_Å": 3.84, "off_the_line_by_Å": 1.84, "bonded_to": "4 Si", "its_shortest_bond_Å": 2.37}, {"atom": "Si", "depth_Å": 6.65, "off_the_line_by_Å": 1.81, "bonded_to": "4 Si", "its_shortest_bond_Å": 2.34}], "outcome_in_r²SCAN": "The Ar hasn't left by the end, when it's 3.2 Å beneath the host's top, with 0.1 eV of kinetic energy. Knocked out through the back: Si. The impact reaches the slab's back, so the slab wasn't relaxed.", "the_trajectory_in_r²SCAN": {"fs": 544, "steps": 285, "the_projectile's_greatest_depth_Å": 3.92, "its_closest_approaches_Å": {"Cl": 2.6, "Si": 1.26}, "falls_to_a_lower_electronic_state": ["0.03 eV at 50 fs", "0.04 eV at 92 fs", "0.13 eV at 505 fs"], "what_came_clear": [{"what": "Si", "through": "the back", "clear_after_fs": 93, "from_depths_Å": [8.0], "kinetic_energy_far_away_eV": 50.37, "degrees_from_the_normal": 8, "cost_of_the_rest_of_its_way_when_taken_out_eV": 0.09}], "greatest_kinetic_energy_of_one_of_the_slab's_atoms_eV": {"Si": {"in_the_trajectory": 61.01, "from_a_head-on_collision_of_two_free_atoms": 72.72}, "Cl": {"in_the_trajectory": 0.11, "from_a_head-on_collision_of_two_free_atoms": 74.73}}, "where_the_energy_is_at_the_end_eV": {"the_motion_of_all_that_left": 50.37, "the_motion_of_all_that_stayed": 2.73, "potential_energy": 12.96, "taken_up_by_friction": 8.66, "lost_in_changes_of_electronic_state": 0.29, "lost_by_the_total's_error": -0.02}, "some_steps": {"columns": ["fs", "the projectile's depth, Å", "its kinetic energy, eV", "its nearest atom, Å", "the slab's kinetic energy, eV", "the potential energy, eV"], "rows": [[0.7, -4.56, 75.04, "Cl 3.69", 0.0, -0.03], [4.1, -3.91, 74.95, "Cl 3.26", 0.0, 0.05], [7.5, -3.26, 74.62, "Cl 2.91", 0.0, 0.42], [10.9, -2.61, 73.89, "Cl 2.68", 0.01, 1.17], [14.4, -1.96, 73.39, "Cl 2.60", 0.04, 1.67], [17.8, -1.31, 73.69, "Cl 2.70", 0.1, 1.34], [21.3, -0.66, 73.69, "Si 2.69", 0.14, 1.32], [24.7, -0.01, 71.31, "Si 2.30", 0.17, 3.68], [33.2, 1.39, 24.89, "Si 1.26", 15.39, 35.24], [45.6, 1.92, 1.58, "Si 2.44", 63.89, 9.7], [189.8, 3.92, 0.01, "Si 2.67", 5.35, 15.82], [357.8, 3.62, 0.04, "Si 3.05", 3.21, 14.89], [525.8, 3.32, 0.07, "Si 2.90", 2.68, 13.17]]}}, "the_hardest_collision": {"about": "The step with the greatest force on the projectile, before anything had left. Its potential energy counts from the slab at rest and the projectile far away, and is a single point in each method on r²SCAN's structures. ", "fs": 33.2, "depth_Å": 1.39, "nearest_atom": "Si", "distance_Å": 1.26, "r²SCAN_force_eV_per_Å": 116.8, "the_projectile's_kinetic_energy_eV": 24.89, "potential_energy_eV": {"r²SCAN": 35.24, "r²SCAN+rVV10": 35.06, "PBEsol": 34.07, "RPBE": 35.81}, "the_methods'_spread": "1.74 eV, which is 2% of the impact's energy"}, "tests": [{"test": "The whole impact again in PBEsol, on the slab relaxed in that at the same lattice", "outcome": "The Ar hasn't left by the end, when it's 3.5 Å beneath the host's top, with 0.2 eV of kinetic energy. Knocked out through the back: Si. The impact reaches the slab's back, so the slab wasn't relaxed.", "the_projectile's_greatest_depth_Å": 4.25, "the_fastest_recoil_eV": 62.17}, {"test": "The whole impact again in RPBE, on the slab relaxed in that at the same lattice", "outcome": "The Ar hasn't left by the end, when it's 3.3 Å beneath the host's top, with 0.2 eV of kinetic energy. Knocked out through the back: Si. The impact reaches the slab's back, so the slab wasn't relaxed.", "the_projectile's_greatest_depth_Å": 4.05, "the_fastest_recoil_eV": 60.81}], "starting_structure": {"about": "36 atoms at and beneath the first contact, relaxed in r²SCAN. All places are in Cartesian Å, with x and y from the aim, and z from the host's top. The line of flight crosses x = y = 0 at z = 3.93.", "cell": [[10.872, 10.872, 0.0], [-10.872, 10.872, 0.0], [0.0, 0.0, 27.6]], "r²SCAN_gap_on_these_k-points_eV": 1.22, "atoms": ["Cl -0.15 2.74 1.94", "Cl -2.87 0.03 1.94", "Cl 2.59 0.01 1.93", "Cl -0.13 -2.71 1.93", "Si -0.64 3.23 0.00", "Si -3.36 0.52 0.00", "Si 4.79 -2.20 0.00", "Si 2.08 -4.92 0.00", "Si 3.08 -0.49 0.00", "Si 0.37 -3.21 0.00", "Si -2.35 4.94 0.00", "Si -5.07 2.23 0.00", "Si -1.56 1.44 -1.21", "Si 1.16 4.16 -1.21", "Si -4.28 -1.28 -1.21", "Si 3.87 -4.00 -1.21", "Si 1.29 -1.41 -1.21", "Si 4.01 1.30 -1.21", "Si -1.43 -4.13 -1.21", "Si -4.15 4.02 -1.21", "Si -0.14 0.01 -2.45", "Si 2.58 2.73 -2.45", "Si -2.86 -2.70 -2.45", "Si 2.58 -2.71 -2.69", "Si -2.85 2.73 -2.69", "Si 5.30 0.01 -2.69", "Si 1.22 1.37 -3.84", "Si -1.49 -1.35 -3.84", "Si 3.94 -1.35 -4.02", "Si 1.23 -4.07 -4.02", "Si -1.49 4.08 -4.02", "Si -4.21 1.37 -4.02", "Si 2.56 0.04 -5.29", "Si -0.16 -2.68 -5.29", "Si -0.10 2.70 -5.29", "Si -2.82 -0.02 -5.29"]}, "run_times": ["r²SCAN relaxation in VASP (192 atoms): 1,309 s on 32 vCPUs (AMD EPYC).", "single points of a free atom or molecule in VASP, in several spin states (r²SCAN), 2 runs (1 atoms): 32 to 36 s each on 16 vCPUs (AMD EPYC, Intel Xeon).", "a leg of a r²SCAN trajectory in VASP, 9 runs (193 atoms): 2,370 to 8,340 s each on 32 vCPUs (AMD EPYC).", "single points in VASP (r²SCAN, r²SCAN+rVV10, PBEsol, RPBE), 2 runs (192 to 193 atoms): 635 to 679 s each on 32 vCPUs (AMD EPYC).", "single points of a free atom or molecule in VASP, in several spin states (r²SCAN, r²SCAN+rVV10, PBEsol, RPBE) (1 atoms): 54 s on 16 vCPUs (AMD EPYC).", "r²SCAN single point in VASP, with Bader's charges by critic2 (192 atoms): 836 s on 32 vCPUs (Intel Xeon).", "PBEsol relaxation in VASP (192 atoms): 1,026 s on 32 vCPUs (AMD EPYC).", "single points of a free atom or molecule in VASP, in several spin states (PBEsol), 2 runs (1 atoms): 13 to 26 s each on 16 vCPUs (AMD EPYC).", "a leg of a PBEsol trajectory in VASP, 4 runs (193 atoms): 2,517 to 7,451 s each on 32 vCPUs (AMD EPYC).", "RPBE relaxation in VASP (192 atoms): 829 s on 32 vCPUs (Intel Xeon).", "single points of a free atom or molecule in VASP, in several spin states (RPBE), 2 runs (1 atoms): 24 to 25 s each on 16 vCPUs (AMD EPYC).", "a leg of a RPBE trajectory in VASP, 5 runs (193 atoms): 3,840 to 7,978 s each on 32 vCPUs (AMD EPYC, Intel Xeon)."]}